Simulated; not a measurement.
{"formula": "Sr3AgSbO6", "space_group": "R-3c", "property": "Bader charges", "method": {"name": "r²SCAN, with Bader's analysis of the density", "program": "our DFT code", "known_error": "In our tests on over 100 crystals, our DFT code's and VASP's mean charges of an element differed by 0.01 e in the median, and by about 0.3 e at most, in perchlorates, where our DFT code's match a calculation with all the electrons."}, "notes": ["A Bader charge is not an oxidation state: in a salt it's usually smaller, and in an alloy it also counts how the atoms share the space.", "Our own script averages the atoms' charges, and gives any maximum of the density on a bond between two like atoms of a non-metal or metalloid to those atoms.", "The values leave out spin–orbit coupling.", "The remaining notes are on the crystal's structure and ground state.", "r²SCAN puts Cu's and Ag's filled d levels too high, so such a compound's gap is typically 0.8 to 1.5 eV too narrow, and can close."], "values": {"mean_charges_e": {"Ag": 0.52, "Sr": 1.61, "Sb": 2.94, "O": -1.38}, "mean_basin_volumes_Å3": {"Ag": 19.7, "Sr": 16.6, "Sb": 8.8, "O": 14.2}}, "structure": {"cell": {"a": 9.722, "c": 11.971}, "sites": [["Ag", "6a", 0, 0, 0.25], ["Sr", "18e", 0.348, 0, 0.25], ["Sb", "6b", 0, 0, 0], ["O", "36f", 0.0246, 0.1811, 0.4048]], "relaxed_in": "r²SCAN", "starting_structure": "a guess, made by putting other elements into another crystal's structure, and relaxing or resizing it with learned potentials"}, "ground_state": {"method": "r²SCAN", "program": "our DFT code", "energy_above_hull_meV_per_atom": 0, "magnetic_order": "none"}, "run_times": {"this_property": ["Our DFT code, r²SCAN single point with Bader charges (22 atoms, 128 k-points): 32 s on 4 vCPUs (AMD EPYC)."]}}